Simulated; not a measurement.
{"material": "Fm-3m LiH(100) on Pa-3 RuS₂(100)", "family": "junctions of semiconductors and insulators", "design": {"substrate": "RuS2", "film": "LiH", "fit": 1}, "method": "One abrupt interface between two stoichiometric slabs in vacuum, at 0 K, with the film strained to the substrate. Indices are on the axes of each space group's standard setting. Each crystal was relaxed beforehand in r²SCAN+rVV10 in VASP. The learned potential PET-MAD ranked its faces and endings, and with D3 chose the arrangement, and but for magnetic metals and some other magnets set the film's thinning and inner displacements and each slab's far face, which DFT holds as they are. r²SCAN+rVV10 in our DFT code (PAW, 480 eV, dipole correction) relaxed up to 6 Å on each side of the interface, and the same atoms of each slab alone, for up to three pairs of endings. The values are those of the pair with the highest work of separation less the cost of its two cuts, which is the potential's less what the bare slabs gain in DFT. Band edges are those of the unstrained bulk crystals in HSE06, plus any spin–orbit shift from r²SCAN in VASP, lined up by the atoms' potentials in each slab's middle, and followed to the interface along any field there.", "check_against_measurements": {"summary": "The valence offsets were compared with published measurements on 103 pairs, whatever face was measured, and the conduction offsets on 40, many of them derived from measured gaps. They were 0.91 and 0.93 eV off (root mean square). Half of the valence offsets were within 0.38 eV, but 19 missed by over 1 eV, and the worst by 3.9 eV. Sorted afterwards, those with a face that is said to be made neutral by a partly filled plane, or with a warning of a field, did no better than predicting no change, and those with a gap of over 6 eV were about 1.2 eV off. The work and the dipole are unchecked. About a fifth of the library was added after this comparison: most of its magnets, ordered alloys and semimetals, every crystal of over 24 atoms, and those with Pr, Nd or a noble gas.", "properties": {"valence offset": {"bar": "missed, with a mean error in a change of 0.92 eV, against a bar of 0.35 and 1.76 for predicting no change", "least_change_taken_as_resolved": "0.95 eV"}, "conduction offset": {"bar": "missed, with a mean error in a change of 0.70 eV, against a bar of 0.35 and 1.42 for predicting no change", "least_change_taken_as_resolved": "0.95 eV"}}}, "known_limit": "Our DFT code often warns that a k-mesh, which is shifted off Γ, lacks the crystal's symmetry. For 107 bulk crystals with that warning, the HSE06 gaps were within 0.1 eV of VASP's. Its effect on the slabs is untested.", "warnings": ["Nothing tests how far the two crystals would react in time, or whether this interface could be grown. Other faces, endings or oxygen contents can give very different values."], "caution": "Some of these results are doubtful; see the notes after them.", "substrate": {"formula": "RuS2", "space_group": "Pa-3", "lattice_lengths_A": [5.618, 5.618, 5.618], "face": "(100)", "cells_in_the_ending": 1, "outer_planes_before_relaxing": "S₂, Ru₂ at 0.6 Å, S₂ at 1.3 Å, S₂ at 2.8 Å", "on_the_relaxed_bare_face": "each element's outermost atom lies at a depth of 0.0 Å for S and 0.7 Å for Ru", "hse06_gap_eV": 1.75, "r2scan_rvv10_gap_without_spin_orbit_coupling_eV": 0.89, "spin_orbit_coupling_included": true, "bare_ionisation_energy_eV": 6.11, "bare_electron_affinity_eV": 4.36}, "film": {"formula": "LiH", "space_group": "Fm-3m", "lattice_lengths_A": [3.991, 3.991, 3.991], "face": "(100)", "cells_in_the_ending": 1, "outer_planes_before_relaxing": "LiH, LiH at 2.0 Å", "on_the_relaxed_bare_face": "each element's outermost atom lies at a depth of 0.0 Å for H and 0.0 Å for Li", "note": "The lattice lengths are the unstrained crystal's, and the bare levels the strained film's.", "hse06_gap_eV": 3.96, "r2scan_rvv10_gap_without_spin_orbit_coupling_eV": 3.59, "spin_orbit_coupling_included": false, "bare_ionisation_energy_eV": 5.18, "bare_electron_affinity_eV": 1.22}, "fit": "4 cells of LiH(100) on 1 of RuS₂(100), with [01-1] along [010], in 31.6 Å² and 120 atoms; the film is strained by −0.5% and −0.5% in the plane and +0.4% along its normal", "values": {"valence_offset_eV": -0.35, "conduction_offset_eV": 1.86, "work_of_separation_J_per_m2": 0.76, "shortest_distance_across_A": 1.71, "interface_dipole_eV": -1.28, "alignment": "straddling (type I), with the lower conduction edge in RuS₂ and the higher valence edge in RuS₂"}, "standard_errors": {}, "definitions": {"valence_offset_eV": "The film's valence edge less the substrate's.", "conduction_offset_eV": "The film's conduction edge less the substrate's.", "work_of_separation_J_per_m2": "The energy to part the interface into two relaxed slabs, with the film still strained.", "shortest_distance_across_A": "The shortest distance between an atom of the substrate and one of the film.", "interface_dipole_eV": "How far joining raises the film's levels against the substrate's, from where a common vacuum level puts them."}, "search": ["the learned potential PET-MAD, with D3's dispersion, relaxed 32 placings, and has a work of separation of 0.79 J/m² for this one", "RuS₂ ends, before relaxing and in one cell of its face, in S₂, Ru₂ at 0.6 Å, S₂ at 1.3 Å, S₂ at 2.8 Å", "LiH ends, before relaxing and in one cell of its face, in LiH, LiH at 2.0 Å"], "other_endings": [], "bonding": "shortest distance across 1.71 Å (H–Ru, the film's atom first); contacts within 1.17 times their covalent radii and 0.7 Å of both atoms' shortest: H–Ru 3.2 per nm² at 1.71 Å, Li–S 9.5 per nm² at 2.47–2.55 Å", "structure": {"cell_A": [[5.618, 0.0, 0.0], [0.0, 5.618, 0.0], [0.0, 0.0, 53.76]], "symbols": "S S Ru Ru S S S S Ru Ru S S S S Ru Ru S S S S Ru Ru S S S S Ru Ru S S S S Ru Ru S S S S Ru Ru S S S S Ru Ru S S Li H Li H Li H Li H Li H Li H Li H Li H Li H Li H Li H Li H Li H Li H Li H Li H Li H Li H Li H Li H Li H Li H Li H Li H Li H Li H Li H Li H Li H Li H Li H Li H Li H Li H Li H Li H", "substrate_atoms": 48, "positions_from_the_learned_potential_A": [[3.44, 3.38, 7.25], [4.99, 0.56, 7.24], [5.59, 2.7, 7.94], [2.85, 5.5, 7.95], [2.18, 2.1, 8.45], [0.63, 4.91, 8.45], [3.43, 4.97, 10.02], [5.0, 2.16, 10.01], [5.61, 5.61, 10.66], [2.82, 2.8, 10.66], [2.17, 0.63, 11.3], [0.64, 3.44, 11.3], [3.44, 3.44, 12.84], [4.99, 0.63, 12.84], [0.0, 2.81, 13.47], [2.81, 0.0, 13.47], [2.18, 2.18, 14.1], [0.63, 4.99, 14.1], [3.44, 4.99, 15.65], [4.99, 2.18, 15.65], [0.0, 0.0, 16.28], [2.81, 2.81, 16.28], [2.18, 0.63, 16.91], [0.63, 3.44, 16.91], [3.44, 3.44, 18.46], [4.99, 0.63, 18.46], [0.0, 2.81, 19.09], [2.81, 0.0, 19.09], [2.18, 2.18, 19.72], [0.63, 4.99, 19.72], [3.44, 4.99, 21.27], [4.99, 2.18, 21.27], [0.0, 0.0, 21.9], [2.81, 2.81, 21.9], [2.18, 0.63, 22.53], [0.63, 3.44, 22.53], [3.44, 3.44, 24.08], [4.99, 0.64, 24.07], [0.01, 2.82, 24.71], [2.8, 5.61, 24.71], [2.18, 2.18, 25.34], [0.65, 4.98, 25.31], [3.49, 4.96, 26.91], [5.02, 2.16, 26.93], [0.06, 5.58, 27.38], [2.85, 2.77, 27.53], [2.17, 0.64, 28.1], [0.68, 3.48, 28.11], [2.84, 1.17, 46.45], [4.24, 5.39, 46.52], [4.24, 5.39, 44.53], [2.84, 1.17, 44.53], [0.03, 3.98, 42.55], [4.24, 5.39, 42.55], [4.24, 5.39, 40.54], [0.03, 1.17, 40.54], [2.84, 1.17, 38.54], [4.24, 5.39, 38.54], [4.24, 5.39, 36.54], [2.84, 3.98, 36.54], [2.83, 1.17, 34.56], [4.24, 5.39, 34.58], [4.21, 5.38, 32.49], [2.88, 1.23, 32.56], [2.71, 1.39, 30.35], [4.29, 5.53, 30.51], [0.03, 1.17, 46.45], [1.44, 5.39, 46.52], [1.43, 5.39, 44.53], [0.03, 1.17, 44.53], [2.84, 3.98, 42.55], [1.44, 5.39, 42.55], [1.44, 5.39, 40.54], [2.84, 1.17, 40.54], [0.03, 1.17, 38.54], [1.44, 5.39, 38.54], [1.44, 5.39, 36.54], [0.03, 3.98, 36.54], [0.03, 1.16, 34.55], [1.43, 5.39, 34.57], [1.48, 5.35, 32.57], [5.59, 1.16, 32.59], [0.18, 1.02, 30.62], [1.43, 5.35, 30.76], [2.84, 3.98, 46.45], [4.24, 2.58, 46.52], [4.24, 2.58, 44.53], [2.84, 3.98, 44.53], [0.03, 1.17, 42.55], [4.24, 2.58, 42.55], [4.24, 2.58, 40.54], [0.03, 3.98, 40.54], [2.84, 3.98, 38.54], [4.24, 2.58, 38.54], [4.24, 2.58, 36.54], [2.84, 1.17, 36.54], [2.83, 4.0, 34.56], [4.25, 2.58, 34.6], [4.22, 2.59, 32.75], [2.87, 3.96, 32.65], [2.79, 4.5, 29.85], [3.44, 2.95, 29.14], [0.03, 3.98, 46.45], [1.44, 2.58, 46.52], [1.43, 2.58, 44.53], [0.03, 3.98, 44.53], [2.84, 1.17, 42.55], [1.44, 2.58, 42.55], [1.44, 2.58, 40.54], [2.84, 3.98, 40.54], [0.03, 3.98, 38.54], [1.44, 2.58, 38.54], [1.44, 2.58, 36.54], [0.03, 1.17, 36.54], [0.03, 3.99, 34.56], [1.43, 2.57, 34.58], [1.44, 2.59, 32.54], [5.59, 3.96, 32.56], [0.19, 4.0, 30.48], [1.25, 2.47, 30.77]], "relaxed_positions_A": [[3.44, 3.38, 7.25], [4.99, 0.56, 7.24], [5.59, 2.7, 7.94], [2.85, 5.5, 7.95], [2.18, 2.1, 8.45], [0.63, 4.91, 8.45], [3.43, 4.97, 10.02], [5.0, 2.16, 10.01], [5.61, 5.61, 10.66], [2.82, 2.8, 10.66], [2.17, 0.63, 11.3], [0.64, 3.44, 11.3], [3.44, 3.44, 12.84], [4.99, 0.63, 12.84], [0.0, 2.81, 13.47], [2.81, 0.0, 13.47], [2.18, 2.18, 14.1], [0.63, 4.99, 14.1], [3.44, 4.99, 15.65], [4.99, 2.18, 15.65], [0.0, 0.0, 16.28], [2.81, 2.81, 16.28], [2.18, 0.63, 16.91], [0.63, 3.44, 16.91], [3.44, 3.44, 18.46], [4.99, 0.63, 18.46], [0.0, 2.81, 19.09], [2.81, 0.0, 19.09], [2.18, 2.18, 19.72], [0.63, 4.99, 19.72], [3.44, 4.99, 21.27], [4.99, 2.18, 21.27], [0.0, 0.0, 21.9], [2.81, 2.81, 21.9], [2.18, 0.63, 22.53], [0.63, 3.44, 22.53], [3.44, 3.44, 24.07], [4.99, 0.64, 24.06], [0.0, 2.81, 24.71], [2.81, 5.61, 24.7], [2.18, 2.19, 25.33], [0.65, 4.99, 25.33], [3.48, 4.94, 26.89], [5.01, 2.15, 26.92], [0.05, 5.56, 27.4], [2.84, 2.76, 27.53], [2.2, 0.62, 28.08], [0.68, 3.46, 28.09], [2.84, 1.13, 46.57], [4.25, 5.35, 46.64], [4.24, 5.35, 44.65], [2.84, 1.13, 44.65], [0.03, 3.94, 42.66], [4.25, 5.35, 42.66], [4.25, 5.35, 40.66], [0.03, 1.13, 40.66], [2.84, 1.13, 38.66], [4.25, 5.35, 38.66], [4.25, 5.35, 36.66], [2.84, 3.94, 36.66], [2.84, 1.12, 34.65], [4.25, 5.34, 34.65], [4.22, 5.33, 32.57], [2.89, 1.17, 32.59], [2.75, 1.37, 30.37], [4.34, 5.53, 30.39], [0.03, 1.13, 46.57], [1.44, 5.35, 46.64], [1.44, 5.35, 44.65], [0.03, 1.13, 44.65], [2.84, 3.94, 42.66], [1.44, 5.35, 42.66], [1.44, 5.35, 40.66], [2.84, 1.13, 40.66], [0.03, 1.13, 38.66], [1.44, 5.35, 38.66], [1.44, 5.35, 36.66], [0.03, 3.94, 36.66], [0.05, 1.11, 34.65], [1.44, 5.34, 34.65], [1.51, 5.29, 32.63], [5.61, 1.1, 32.65], [0.21, 0.96, 30.75], [1.44, 5.28, 30.79], [2.84, 3.94, 46.57], [4.25, 2.54, 46.64], [4.24, 2.54, 44.65], [2.84, 3.94, 44.65], [0.03, 1.13, 42.66], [4.25, 2.54, 42.66], [4.25, 2.54, 40.66], [0.03, 3.94, 40.66], [2.84, 3.94, 38.66], [4.25, 2.54, 38.66], [4.25, 2.54, 36.66], [2.84, 1.13, 36.66], [2.84, 3.95, 34.66], [4.25, 2.53, 34.67], [4.24, 2.55, 32.82], [2.88, 3.92, 32.7], [2.8, 4.5, 29.83], [3.43, 2.93, 29.13], [0.03, 3.94, 46.57], [1.44, 2.54, 46.64], [1.44, 2.54, 44.65], [0.03, 3.94, 44.65], [2.84, 1.13, 42.66], [1.44, 2.54, 42.66], [1.44, 2.54, 40.66], [2.84, 3.94, 40.66], [0.03, 3.94, 38.66], [1.44, 2.54, 38.66], [1.44, 2.54, 36.66], [0.03, 1.13, 36.66], [0.04, 3.95, 34.65], [1.43, 2.53, 34.65], [1.45, 2.54, 32.59], [5.59, 3.91, 32.59], [0.2, 3.92, 30.53], [1.25, 2.4, 30.78]], "largest_force_eV_per_A": 0.039}, "notes_on_the_results": {"warnings": ["The joined cell has rearranged, moving an atom of H in LiH by 1.8 Å, and another search could end elsewhere.", "The crystals have begun to react or mix, and the values include that. These atoms have lost at least half of their shortest bonds to their own crystal, and are bonded to the other: 1 H of LiH (from Li to Ru)."]}, "run_times": ["structure search with the learned potential PET-MAD and D3 (120 atoms): 175 s on 16 vCPUs (AMD EPYC).", "r²SCAN+rVV10 potentials and edges of a bulk crystal in our DFT code, 2 runs (2 to 12 atoms): 5 s each on 16 vCPUs (AMD EPYC).", "HSE06 band edges of a bulk crystal in our DFT code, 2 runs (2 to 12 atoms): 6 to 9 s each on 16 vCPUs (AMD EPYC, Intel Xeon).", "r²SCAN+rVV10 relaxation of a slab in our DFT code, 3 runs (48 to 120 atoms): 44 to 429 s each on 16 vCPUs (AMD EPYC, Intel Xeon).", "r²SCAN+rVV10 single point of a slab in our DFT code, 3 runs (48 to 120 atoms): 14 to 97 s each on 16 vCPUs (Intel Xeon)."]}